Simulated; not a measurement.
{"series": "The size of S on a site of N in crystals with a gap, at the charge +1", "what_changes": "the host", "about": "These values are gathered from the members' own records, and the series may have further members that aren't given here. A pair of members is compared in the methods that have both. The methods disagree on it if two put it in opposite orders, each by more than any stated margin, and it's otherwise too close to tell if one is within that margin. Signs are counted likewise. A percentage is null where the mean size is within the margin. Agreement between methods doesn't show that they're right.", "quantities": [{"quantity": "the relaxation volume with the Fermi level tied to the conduction band's edge, in Å³", "methods_and_checks": ["Plane-wave PAW DFT, from supercells' stresses, with each method on its own lattice. Against measurements, and as a share of their mean size, HSE06 missed the volumes of 12 dopants in Si, Ge, GaAs and diamond by 20% on average, the pressure shifts of 16 levels in Si, Ge, GaAs and InP by 19%, and the traceless dipoles of 6 defects in Si and diamond by 26%, with every clear sign right. Most of those levels' shifts are largely the band's own. No other host was checked, and so no oxide or nitride."], "members": [{"member": "wurtzite AlN", "HSE06": 19.2, "DD-r²SCAN": 19.2, "r²SCAN": 19.2}, {"member": "wurtzite GaN", "HSE06": 18.9, "DD-r²SCAN": 18.7, "r²SCAN": 18.7}, {"member": "zinc-blende BN", "HSE06": 9.7, "DD-r²SCAN": 9.8, "r²SCAN": 10.0}, {"member": "β-Si3N4", "HSE06": 13.8, "DD-r²SCAN": 13.8, "r²SCAN": 14.0}], "agreement": {"margin": 0.7, "all methods": {"on_each_member's_sign": {"agree": 4, "disagree": 0}, "on_each_pair's_order": {"agree": 5, "disagree": 0, "too_close_to_tell": 1}}, "DD-r²SCAN against HSE06": {"on_each_member's_sign": {"agree": 4, "disagree": 0}, "on_each_pair's_order": {"agree": 5, "disagree": 0, "too_close_to_tell": 1}, "mean_difference": -0.025, "mean_absolute_difference_as_percent_of_the_mean_size": 0.5, "mean_absolute_difference_in_changes_between_members_as_percent_of_their_mean_size": 2.7}, "r²SCAN against HSE06": {"on_each_member's_sign": {"agree": 4, "disagree": 0}, "on_each_pair's_order": {"agree": 5, "disagree": 0, "too_close_to_tell": 1}, "mean_difference": 0.075, "mean_absolute_difference_as_percent_of_the_mean_size": 1.1, "mean_absolute_difference_in_changes_between_members_as_percent_of_their_mean_size": 5.1}}}]}